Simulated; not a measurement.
{"property": "ideal tensile strength", "host": "TiB2", "host_structure": "AlB2-type", "load": "tension along [1 0 -1 0]", "series": ["Ideal strengths of AlB2-type TiB2", "The ideal strength of AlB2-type crystals in tension along [1 0 -1 0]"], "definition": "The crystal is stretched along [1 0 -1 0], which is z, with its atoms and the other five stresses relaxed. The x axis is along [-1 2 -1 0]. The ideal strength is the first peak of the true stress against the engineering strain, along a path that keeps the cell's periodicity and the symmetry that the load leaves. It is an upper bound for a crystal with no defects, and real ones usually fail far below it.", "method": "r²SCAN, PBEsol and RPBE each relaxed the crystal and followed its own path, in VASP 6.6.1 (a patched build), in a cell of 3 atoms with 8,000 k-points and Methfessel–Paxton smearing of 0.2 eV. All values are from plane waves to 600 eV and the PAW datasets Ti_sv_GW and B_GW. Stresses were corrected for the basis's Pulay stress. An optimiser of ours relaxed whatever the load's symmetry leaves free, until what was left should change the stress by about 1% or 0.02 GPa, though a point, even the peak, can be some 6% high where the crystal is about to give way. The highest point was then nudged, within that symmetry, and relaxed again more tightly. A fall of under 2% or 0.12 GPa isn't counted as a peak. The peak is the highest calculated point, so its strain can be off by half a step, and its stress can be about 2% low. The runs had no spin, and at the highest stress a start from parallel moments found no lower state. r²SCAN's path was tested near its highest stress, and further back if it was unstable there. The test took the phonons by finite displacements (Phonopy), at the 8 wavevectors of a supercell of 24 atoms with 256 k-points, and long waves in every direction from the elastic constants under that stress. It misses instabilities at other wavevectors, and any that has healed by that strain. Wavevectors are in the conventional cell's reciprocal vectors. There is no spin–orbit coupling, zero-point motion or temperature.", "known_errors": "On the cases calculated so far, the main method missed its check against published measurements, most of them taken from abstracts or at second hand: the limit in tension should be at least the strength of the best whiskers, nanowires and sheets, and was 2.4 times that at the median of 31 axes. But it was over 10% below in 5, mostly fcc metals along [1 1 0], whose measurements are themselves doubtful. Over all, the order was right in 84% of the pairs whose measurements differ by over 30%. In a sample of cases, a finer k-mesh with less smearing moved most peaks by under 1%, but several metals' by up to 7%. Where a curve pauses, the mesh can also decide whether that pause counts as the first peak, and so change the value severalfold. Single points in a second code, our DFT code, on the same structures gave most peak stresses within 2%, and all over 1 GPa within 6%. A metal's first slope is less certain than its peak. ", "peak_stress_GPa": {"r2SCAN": 54.0, "PBEsol": 57.2, "RPBE": 50.6}, "agreement": "The methods span 6.6 GPa, or 12% of their mean size.", "strain_at_the_peak_percent": {"r2SCAN": 15.0, "PBEsol": 16.0, "RPBE": 15.0}, "how_the_path_ends": {"r2SCAN, PBEsol and RPBE": "The stress passes through a smooth peak."}, "earlier_instability": "In r²SCAN no tested phonon or long wave is clearly unstable at a strain of 12.5%, where the stress is 98% of its highest.", "peak_stress_over_modulus_under_this_load_r2SCAN": 0.083, "unstrained_crystal": {"space_group": "P6/mmm (191)", "conventional_cell_to_which_the_indices_refer": {"r2SCAN": {"a_ang": 3.025, "c_ang": 3.223, "gamma": 120.0}, "PBEsol": {"a_ang": 3.018, "c_ang": 3.186, "gamma": 120.0}, "RPBE": {"a_ang": 3.048, "c_ang": 3.247, "gamma": 120.0}}, "modulus_under_this_load_from_the_elastic_constants_r2SCAN_GPa": 652, "the_same_from_a_parabola_through_the_path's_first_three_points_r2SCAN_GPa": 653, "structure_r2SCAN": {"cell_ang": [[-1.512, 0.0, 2.619], [3.025, 0.0, 0.0], [0.0, 3.223, 0.0]], "atoms_ang": ["Ti 0.000 0.000 0.000", "B 1.512 1.611 0.873", "B 0.000 1.611 1.746"]}}, "path_r2SCAN": {"columns": ["strain_percent", "stress_GPa", "energy_meV_per_atom", "volume_change_percent", "strain_along_x_percent", "strain_along_y_percent", "the_B–B_bond_that_stretches_most_ang"], "rows": ["0.0 | 0.02 | 0.0 | 0.0 | 0.0 | 0.0 | 1.746", "1.0 | 6.37 | 1.7 | 0.7 | -0.1 | -0.2 | 1.762", "2.5 | 15.2 | 10.4 | 1.8 | -0.2 | -0.5 | 1.786", "5.0 | 28.4 | 39.3 | 3.7 | -0.3 | -0.9 | 1.83", "7.5 | 39.2 | 83.8 | 5.6 | -0.4 | -1.4 | 1.89", "10.0 | 47.4 | 140.4 | 7.4 | -0.6 | -1.8 | 1.955", "12.5 | 52.8 | 205.2 | 9.1 | -0.7 | -2.3 | 2.033", "15.0 | 54.0 | 273.9 | 10.6 | -0.9 | -3.0 | 2.139", "16.2 | 53.6 | 308.3 | 11.3 | -1.0 | -3.3 | 2.195", "17.5 | 52.1 | 342.0 | 12.0 | -1.0 | -3.7 | 2.257"]}, "tests_of_stability_r2SCAN": {"columns": ["strain_percent", "lowest_phonon", "stiffness_of_the_softest_long_wave_GPa"], "rows": ["12.5 | 6.29 THz at q = (0.5, 0, 0.5) | 85.0"]}, "path_PBEsol_strain_percent_and_stress_GPa": "0.0 0.02; 1.0 6.36; 2.5 15.2; 5.0 28.5; 7.5 39.7; 10.0 48.3; 12.5 54.4; 15.0 57.0; 16.0 57.2; 17.5 56.7; 20.0 53.4", "path_RPBE_strain_percent_and_stress_GPa": "0.0 0.0; 1.0 5.89; 2.5 14.1; 5.0 26.4; 7.5 36.6; 10.0 44.1; 12.5 49.1; 15.0 50.6; 16.2 50.2; 17.5 49.0", "at_the_highest_stress_r2SCAN": {"space_group": "Cmmm (65)", "stresses_xx_yy_zz_yz_xz_xy_GPa_tension_positive": [-0.01, 0.0, 54.0, 0.0, 0.0, 0.0], "bonds_in_the_cell_with_their_lengths_unstrained_and_here_ang": ["1 B–B: 1.75 to 2.14", "4 Ti–B: 2.38 to 2.49", "8 Ti–B: 2.38 to 2.42", "2 B–B: 1.75 to 1.73"], "structure": {"cell_ang": [[-1.499, 0.0, 3.012], [2.997, 0.0, 0.0], [0.0, 3.127, 0.0]], "atoms_ang": ["Ti 0.000 0.000 0.000", "B 1.499 1.564 1.070", "B 0.000 1.564 1.943"]}}, "run_times": ["r²SCAN relaxation of the crystal, in VASP (3 atoms): 252 s on 16 vCPUs (Intel Xeon).", "r²SCAN relaxations along the path, in VASP (3 atoms): 1,293 s on 16 vCPUs (AMD EPYC).", "r²SCAN single point at the peak, and a trial of moments, in VASP (3 atoms): 253 s on 16 vCPUs (AMD EPYC).", "r²SCAN phonons and stiffness of the unstrained crystal, in VASP (24 atoms): 1,337 s on 32 vCPUs (AMD EPYC).", "r²SCAN phonons and stiffness of the strained crystal, in VASP (24 atoms): 1,912 s on 32 vCPUs (AMD EPYC).", "PBEsol relaxation of the crystal, in VASP (3 atoms): 46 s on 16 vCPUs (AMD EPYC).", "PBEsol relaxations along the path, in VASP (3 atoms): 763 s on 16 vCPUs (AMD EPYC).", "RPBE relaxation of the crystal, in VASP (3 atoms): 54 s on 16 vCPUs (AMD EPYC).", "RPBE relaxations along the path, in VASP (3 atoms): 501 s on 16 vCPUs (AMD EPYC)."]}